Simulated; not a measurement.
{"formula": "Ba7Sr5W4N16", "space_group": "P2_1", "property": "band gap", "method": {"name": "HSE06, without phonons or spin–orbit coupling, but for the values that name the coupling", "program": "dft", "known_error": "In our tests on 150 semiconductors to which it gave 1 to 4 eV, HSE06 missed the measured gap by 0.3 eV on average, and was up to about 1 eV too narrow in ionic ones."}, "notes": ["The change that spin–orbit coupling makes to the gap is from HSE06 made self-consistent with it.", "Coordinates of k are in the reciprocal axes of the conventional cell."], "structure": {"cell": {"a": 10.042, "b": 10.64, "c": 12.041, "beta": 90.08}, "sites": [["Ba", "2a", 0.0512, 0, 0.3788], ["Ba", "2a", 0.0548, 0.5012, 0.1168], ["Ba", "2a", 0.1226, 0.8024, 0.6438], ["Ba", "2a", 0.3744, 0.7421, 0.3523], ["Ba", "2a", 0.3775, 0.2435, 0.1469], ["Ba", "2a", 0.4382, 0.0446, 0.8839], ["Ba", "2a", 0.4436, 0.5432, 0.6164], ["Sr", "2a", 0.1275, 0.3063, 0.8625], ["Sr", "2a", 0.2167, 0.3944, 0.3947], ["Sr", "2a", 0.2163, 0.8961, 0.1047], ["Sr", "2a", 0.2831, 0.6484, 0.897], ["Sr", "2a", 0.2839, 0.149, 0.6054], ["W", "2a", 0.0426, 0.6759, 0.3811], ["W", "2a", 0.0472, 0.1745, 0.112], ["W", "2a", 0.4497, 0.3679, 0.8842], ["W", "2a", 0.4531, 0.8677, 0.6158], ["N", "2a", 0.0501, 0.5409, 0.8268], ["N", "2a", 0.0564, 0.0471, 0.6845], ["N", "2a", 0.0679, 0.7782, 0.9695], ["N", "2a", 0.0717, 0.2781, 0.5355], ["N", "2a", 0.1211, 0.7777, 0.2727], ["N", "2a", 0.1253, 0.273, 0.223], ["N", "2a", 0.174, 0.6126, 0.4772], ["N", "2a", 0.1785, 0.1152, 0.0145], ["N", "2a", 0.3218, 0.4316, 0.9824], ["N", "2a", 0.3245, 0.9313, 0.5181], ["N", "2a", 0.364, 0.2672, 0.7789], ["N", "2a", 0.3713, 0.7649, 0.7219], ["N", "2a", 0.4302, 0.2661, 0.4658], ["N", "2a", 0.4326, 0.765, 0.0357], ["N", "2a", 0.4482, 0.4955, 0.316], ["N", "2a", 0.4506, 0.9955, 0.1832]], "relaxed_in": "r²SCAN", "starting_structure": "a guess, made by putting other elements into another crystal's structure, and relaxing or resizing it with learned potentials"}, "values": {"band_gap_eV": 3.22, "gap_type": "indirect, but nearly direct", "valence_top_at": "Γ", "conduction_bottom_at": "zone-boundary point k = (0, 0, 0.5)", "least_direct_gap_eV": 3.24, "least_direct_gap_at": "zone-boundary point k = (0, 0, 0.5)", "band_gap_with_spin_orbit_eV": 3.22, "least_direct_gap_with_spin_orbit_eV": 3.24}, "ground_state": {"method": "r²SCAN", "program": "dft", "energy_above_hull_meV_per_atom": 0, "band_gap_eV": 2.56, "band_gap_with_spin_orbit_eV": 2.56, "magnetic_order": "none"}, "notes_on_the_results": {"notes": ["At their nearest, the two edges' k-points lie 0.26 Å⁻¹ apart."]}, "run_times": {"this_property": ["HSE06 single point with band energies, 2 runs (64 atoms, 4 k-points): 73 s (bands at 1 k-point) and 1.8 min (bands at 6 k-points) on 32 vCPUs (Intel Xeon).", "HSE06+SOC single point with band energies (64 atoms, 4 k-points, bands at 1 k-point): 15 min on 32 vCPUs (Intel Xeon).", "Together these used 9.4 vCPU-hours."]}}